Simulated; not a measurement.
{"film": "amorphous In–Sn–Zn oxide (In:Sn:Zn = 4:1:1)", "defect": "one H in an oxygen vacancy", "series": "Single H atoms in oxygen vacancies in amorphous In–Sn–Zn oxide (In:Sn:Zn = 4:1:1), from site to site", "method": "Plane-wave PAW DFT in our DFT code, at the one k-point (¼, ¼, ¼) and at the film's own fixed lattice. r²SCAN found the structures, with the middle of a smooth cutoff at 330 eV in the searches and then at 540 eV. HSE06, DD-PBE0 and HISS are single points at those structures, at 510 eV. DD-PBE0 has 1/ε∞ = 0.248 of exact exchange, by the film's calculated ε∞, and HISS is a double range-separated hybrid. An even number of electrons was relaxed without spin, and then tested for a lower magnetic state in r²SCAN, but in the hybrids only at saddles with a narrow gap. \"HSE06, relaxed\" is no single point, but has each structure converged again in HSE06. At each charge DFT relaxed starting structures about the site, and for a full shell that stayed there a learned potential proposed more. The lowest form at the site was taken, which needn't be the lowest in the cell. Where hops were searched, it then settled, step by step, into any lower minimum that it reaches with its electrons kept, either over less than 0.2 eV or, if that minimum is no hop away, by a way no higher than its lowest hop. Values are for the settled form unless they say otherwise. Only forms with the H on metal were searched, and a hydroxyl beside trapped electrons may lie lower, as one did by 1.1 eV in r²SCAN in a cell of amorphous SnO₂. Further electrons count as the defect's if a metal within 4.2 Å of the H has a good share of them, so their trap may be a new bond beside it. Some starts at −1 moved metals, an O or the H by 1 to 3 Å to make room for one, and how fast such a form arises is unknown. The learned potential followed up only the first round of those starts, and only where that gave a new or lower form. A hop moves an O or H by over 1.5 Å to another site, or changes what an H is bonded to. It keeps any trapped electrons at every minimum and saddle on its way, and in r²SCAN has a barrier back of at least 0.15 eV. Its barrier is r²SCAN's highest saddle over the start, with no zero-point energy or correction for images. Where it has several, those within 0.1 eV of that one were tested too, and some lower ones, as where its prefactor is large. Its rate adds the waiting time over any of them that lengthens the wait by a quarter or more in some method. An untested one may still be the slowest. A rate is along that one way, and counts no time in any minimum but the start. A hop's end may fall further. A single hop may be undone, so these aren't the activation energies of diffusion. Climbing-image nudged elastic bands (NEBs) ran towards the likeliest neighbouring minima. A saddle was sought at each hump, and any that converged was relaxed down both sides, until saddles, or NEBs with no hump, joined the two ends, or a few rounds had run. The lowest hops found are given, with each sort of end in turn. Rates are from harmonic transition-state theory with quantum modes and no thermal expansion, times Skodje and Truhlar's tunnelling factor for a parabolic barrier. A prefactor is one saddle's rate divided by exp(−barrier/kT), so it includes the zero-point energy, which the barrier leaves out. Every method's rate has r²SCAN's prefactor, in which any other mode within 15 cm⁻¹ of zero counts as 15. The modes are the whole cell's, at the lower cutoff. Structures and charges are r²SCAN's. A metal counts as bonded to O and to H within 2.65 and 2.45 Å for In, 2.6 and 2.35 Å for Sn and 2.5 and 2.25 Å for Zn. A bond to O is broken or made if it passes that by 0.15 Å on both sides. Coordinates are in Å from the O, the vacant site, the H or the middle of two H.", "film's_making": "The film is modelled by 6 cubic and periodic cells of 150 atoms, with no surface and no hydrogen of their own. They're fully oxidised (In at +3, Sn at +4, Zn at +2), so no cation dopes them, and they have no carriers. A learned potential cooled each from a melt, at 30 K/ps from 1,900 to 700 K, at no pressure. Its cations began mixed at random, and cells so small can't show whether they would separate. r²SCAN relaxed the cells to zero pressure, though a cube keeps a shear stress, mostly of 1 to 2 GPa, and aged them: it put a vacancy (neutral, and +2) or a proton at each O, or a hydride beside each metal atom, relaxed, undid that and relaxed again, and kept forms that were over 0.04 eV lower with no O–O or metal–metal bond. A wider search can still find lower ones. A sputtered or ALD film isn't made so, and its structure may differ.", "known_errors": "A random sample of defects was repeated, across some tens of amorphous oxides of In or Sn with various other cations. At the same structures, 55 r²SCAN barriers differed in VASP by 0.04 eV (root mean square; 5% of their mean). Against the RPA at the same structures, 227 barriers differed by 14% of their mean in r²SCAN, 8% in HSE06, 7% in DD-PBE0 and 18% in HISS (root mean squares). On average r²SCAN's were 7% lower, and HISS's 7% higher. The following tests are of the same methods in amorphous In–Ga–Zn oxides, and not in this film. At 34 sites r²SCAN's search was repeated with twice the effort and another seed. Of their 50 lowest barriers, 37 stayed within 0.05 eV. The rest moved by a median of 24%, and three several-fold, mostly as the defect began in another form. At the full cutoff and with opposite finite differences, 12 hops' r²SCAN prefactors moved by 0.08 of a decade (root mean square; 20%), but the harmonic approximation itself wasn't tested. Converged again in cells eight times as large, in r²SCAN at the lower cutoff, 61 barriers moved by 0.10 eV (root mean square; 12% of their mean), and most where the defect rearranges the film widely. Nine more had saddles whose filled level lay over r²SCAN's conduction edge or within 0.3 eV of it, and at least four of those ionised. Even with their electrons kept at the defect, the nine fell by 25% on average (17% in HSE06 at those structures), and two by over 75%.", "lab_check": "Nothing that this method gives for defects in this film has been checked against measurements. Against six measured amorphous oxides with Sn or Mg, HSE06's gaps were on average 31% too narrow, and HISS's and DD-PBE0's 12 and 15% off (root mean squares). What follows is of the same method in oxides of In, Ga and Zn alone. We found no measured barrier or rate that is known to be this defect's, so these values are unchecked. Models of films' anneals and transistors' drift that were built on like calculations have missed their tests against measurements.", "cell": {"atoms": "In40 Sn10 Zn10 O90", "side_Å": 12.44, "film's_density_g/cm³": 6.72}, "site": "cell 4, site 105 (In2Zn2), an O that was chosen at random, apart from its cell's others", "charges": [{"charge": "+1", "start": {"vacant_O_site_in_the_perfect_film": {"its_metals_(and_how_many_O_each_has)": "Zn at 1.90 Å (4 O), Zn at 1.95 Å (4 O), In at 2.07 Å (6 O), In at 2.35 Å (6 O)", "Bader_charge_e": -1.28, "electron's_potential_energy_over_the_mean_at_O_eV": 0.01}, "hydrogen_is": "H on metal", "hydrogen": [{"nearest_O_Å": 2.618, "its_metals": "Zn at 1.73 Å (3 O), Zn at 1.86 Å (4 O), In at 1.88 Å (4 O)", "Bader_charge_e": -0.44}]}, "search": "36 relaxations at neighbouring places, 22 NEBs and 32 saddles", "ionising": "It can give electrons to the conduction band, as it becomes a hydroxyl. In r²SCAN the lowest such way found has its top 1.38 eV over the start. That is only an upper bound, and has no rate, since the band lies well over its true edge at this k-point.", "hops": [{"hop": "from H on metal to a hydroxyl", "saddles_on_the_way": 1, "H_moves_Å": [2.1], "film's_change": {"furthest_move": "In by 0.52 Å", "move_over_0.5_Å": "1 In", "bonds_broken": "1 In–O", "bonds_made": "1 In–O"}, "saddle": {"its_unstable_mode_moves_most": "H", "hydrogen": [{"nearest_O_Å": 1.437, "next_O_Å": 2.7, "between_those_O_Å": 3.21, "nearest_O's_metals": "In at 2.14 Å (5 O), In at 2.28 Å (6 O), Sn at 2.28 Å (6 O)", "its_metals": "Zn at 1.83 Å (3 O), In at 1.94 Å (4 O)", "Bader_charge_e": -0.06}], "atoms_within_3.5_Å_of_the_moving_H_xyz": "H 0.00 0.00 0.00; O -0.95 1.05 0.23; Zn 0.95 -1.38 0.75; In -0.62 -1.22 -1.37; In 0.28 2.40 -0.89; O 0.00 -1.02 2.50; O -1.75 -2.20 0.05; Sn -0.95 0.88 2.51; Zn 2.88 -0.07 -0.64; O 2.25 1.71 -0.96; O 2.69 -0.84 1.40; O -2.06 0.00 -2.38; O 0.50 -0.84 -3.16; O 1.18 -3.18 -0.08; In -2.85 1.64 -0.90; O 0.59 2.30 2.48", "imaginary_wavenumber_cm⁻¹": 1201}, "end": {"hydrogen_is": "a hydroxyl", "hydrogen": [{"nearest_O_Å": 0.978, "next_O_Å": 2.64, "between_those_O_Å": 3.44, "nearest_O's_metals": "In at 2.21 Å (5 O), In at 2.30 Å (6 O), Sn at 2.37 Å (6 O)", "Bader_charge_e": 0.5}], "trapped_electrons": {"of_the_highest_filled_level": "In with 4 O has 15% (and gains 0.64 e), Zn with 3 O has 12% (and gains 0.33 e)", "closest_of_those_metals": "In–Zn at 2.58 Å, against 3.11 in the perfect film"}}, "end_over_the_start_eV": {"r²SCAN": 0.52, "HSE06": 0.47, "DD-PBE0": 0.48, "HISS": 0.68}, "barrier_eV": {"r²SCAN": 1.21, "HSE06": 1.28, "DD-PBE0": 1.29, "HISS": 1.51}, "barrier's_range_across_methods": {"eV": 0.3, "percent_of_their_mean": 23}, "zero-point_change_eV": -0.09, "rates": {"100 °C": {"prefactor_THz": 330.0, "log10_of_the_rate_per_second": {"r²SCAN": -1.8, "HSE06": -2.7, "DD-PBE0": -2.8, "HISS": -5.8}, "range_in_decades": 4.1, "H's_rate_over_D's": 3.5}, "250 °C": {"prefactor_THz": 110.0, "log10_of_the_rate_per_second": {"r²SCAN": 2.4, "HSE06": 1.7, "DD-PBE0": 1.7, "HISS": -0.5}, "range_in_decades": 2.9, "H's_rate_over_D's": 2.1}, "400 °C": {"prefactor_THz": 73.0, "log10_of_the_rate_per_second": {"r²SCAN": 4.8, "HSE06": 4.3, "DD-PBE0": 4.2, "HISS": 2.6}, "range_in_decades": 2.2, "H's_rate_over_D's": 1.8}}, "notes": ["At the end, in r²SCAN, the highest filled level lies over the conduction edge or within 0.3 eV of it, so in a larger cell the band may take its electrons."]}, {"hop": "from H on metal to a hydroxyl", "saddles_on_the_way": 1, "H_moves_Å": [2.41], "film's_change": {"furthest_move": "In by 0.66 Å", "move_over_0.5_Å": "1 In and 2 O", "bonds_broken": "2 In–O", "bonds_made": "1 In–O"}, "saddle": {"its_unstable_mode_moves_most": "H", "hydrogen": [{"nearest_O_Å": 1.41, "next_O_Å": 2.31, "between_those_O_Å": 2.62, "nearest_O's_metals": "Zn at 2.08 Å (4 O), In at 2.12 Å (6 O), In at 2.19 Å (6 O)", "its_metals": "Zn at 1.97 Å (4 O), Zn at 2.04 Å (3 O), In at 2.10 Å (4 O)", "Bader_charge_e": 0.0}], "atoms_within_3.5_Å_of_the_moving_H_xyz": "H 0.00 0.00 0.00; O 1.13 -0.23 -0.81; Zn 1.43 1.16 0.71; Zn -0.42 -0.55 1.92; In -2.08 0.28 0.07; O -1.17 0.19 -1.98; In 0.44 -2.22 -1.00; O -0.28 -2.34 1.12; O 1.18 0.29 2.62; O 0.73 2.86 0.28; In 0.88 0.62 -2.81; O -1.82 -2.37 -1.15; O 3.25 0.54 0.85; O -2.51 2.06 1.27", "imaginary_wavenumber_cm⁻¹": 1351}, "end": {"hydrogen_is": "a hydroxyl", "hydrogen": [{"nearest_O_Å": 1.057, "next_O_Å": 1.37, "between_those_O_Å": 2.42, "nearest_O's_metals": "Zn at 2.04 Å (4 O), Sn at 2.06 Å (6 O), In at 2.21 Å (4 O)", "Bader_charge_e": 0.63}], "trapped_electrons": {"of_the_highest_filled_level": "In with 4 O has 14% (and gains 0.52 e), Zn with 3 O has 14% (and gains 0.38 e), Zn with 3 O has 6% (and gains 0.14 e)", "closest_of_those_metals": "In–Zn at 2.54 Å, against 3.11 in the perfect film"}}, "end_over_the_start_eV": {"r²SCAN": 0.28, "HSE06": 0.17, "DD-PBE0": 0.2, "HISS": 0.33}, "barrier_eV": {"r²SCAN": 1.26, "HSE06": 1.3, "DD-PBE0": 1.32, "HISS": 1.57}, "barrier's_range_across_methods": {"eV": 0.31, "percent_of_their_mean": 23}, "zero-point_change_eV": -0.09, "rates": {"100 °C": {"prefactor_THz": 200.0, "log10_of_the_rate_per_second": {"r²SCAN": -2.7, "HSE06": -3.3, "DD-PBE0": -3.5, "HISS": -6.9}, "range_in_decades": 4.2, "H's_rate_over_D's": 5.1}, "250 °C": {"prefactor_THz": 48.0, "log10_of_the_rate_per_second": {"r²SCAN": 1.6, "HSE06": 1.1, "DD-PBE0": 1.0, "HISS": -1.4}, "range_in_decades": 3.0, "H's_rate_over_D's": 2.4}, "400 °C": {"prefactor_THz": 29.0, "log10_of_the_rate_per_second": {"r²SCAN": 4.1, "HSE06": 3.7, "DD-PBE0": 3.6, "HISS": 1.7}, "range_in_decades": 2.3, "H's_rate_over_D's": 1.9}}, "notes": ["At the end, in r²SCAN, the highest filled level lies over the conduction edge or within 0.3 eV of it, so in a larger cell the band may take its electrons.", "At the end, relaxing in HSE06 led to another structure, with a move of 0.6 Å, so that has no value."]}], "notes": ["1 of the lowest hops didn't hold at the full cutoff.", "At the start, relaxing in HSE06 led to another structure, with a move of 0.6 Å, so that has no value."]}], "note_on_the_runs": "A run of rough relaxations has up to four, with the time of all and the steps of the longest.", "run_times": ["rough r²SCAN relaxations of a search, in our DFT code, 9 runs (150 atoms): 621 to 936 s each on 4 vCPUs (AMD EPYC, Intel Xeon).", "rough r²SCAN bands, with their saddles and descents, in our DFT code, 22 runs (150 atoms): 710 to 4,370 s each on 4 vCPUs (AMD EPYC, AMD EPYC 9755, Intel Xeon).", "r²SCAN saddle search and single point, in our DFT code, 4 runs (150 atoms): 245 to 917 s each on 8 vCPUs (AMD EPYC, Intel Xeon).", "single points in HSE06, DD-PBE0, HISS, with the search for lower states, in our DFT code, 6 runs (150 atoms): 40 to 97 s each on one H100.", "HSE06 saddle search and single point, in our DFT code, 3 runs (150 atoms): 31 to 32 s each on one H100.", "r²SCAN relaxation and single point, in our DFT code, 3 runs (150 atoms): 217 to 576 s each on 8 vCPUs (Intel Xeon).", "HSE06 relaxation and single point, in our DFT code, 3 runs (150 atoms): 26 to 29 s each on one H100.", "the whole cell's rough r²SCAN force constants, by finite differences, in our DFT code, 4 runs (150 atoms): 158 to 204 s each on one H100."]}